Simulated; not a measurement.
{"formula": "Li7CoN4", "space_group": "P4_2/nmc", "property": "effective masses", "method": {"name": "r²SCAN without spin–orbit coupling or phonons, as the bare bands' conductivity masses, averaged over each edge's carriers at 300 K", "program": "The DFT code and BoltzTraP2 26.3.1", "known_error": "We have no test on the edges of a gap that may lie between d levels, whose masses depend strongly on the functional."}, "notes": ["A carrier's mass is the harmonic mean over directions.", "The distance to the next band is the least at one k-point, among the states within 0.1 eV of the edge.", "Coordinates of k are in the reciprocal axes of the conventional cell."], "caution": "Some of these results are doubtful; see the notes after them.", "structure": {"origin_choice": 2, "cell": {"a": 6.657, "c": 4.779}, "sites": [["Li", "2a", 0.75, 0.25, 0.75], ["Li", "4d", 0.25, 0.25, 0.1492], ["Li", "8f", 0.011, 0.989, 0.25], ["Co", "2b", 0.75, 0.25, 0.25], ["N", "8g", 0.25, 0.5244, 0.9582]], "relaxed_in": "r²SCAN", "starting_structure": "a guess, made by putting other elements into another crystal's structure, and relaxing or resizing it with learned potentials"}, "values": {"electron_mass_mₑ": 1.8, "electron_masses_by_direction_mₑ": {"in the ab plane": 1.3, "along c": 11}, "electron_density_of_states_mass_mₑ": 8.9, "effective_density_of_conduction_states_at_300_K_per_cm3": 6.7e+20, "conduction_bottom_at": "near k = (0.47, 0.03, 0.26)", "distance_to_the_next_conduction_band_eV": 0.0, "hole_mass_mₑ": 1.3, "hole_masses_by_direction_mₑ": {"in the ab plane": 0.91, "along c": 5.9}, "hole_density_of_states_mass_mₑ": 1.6, "effective_density_of_valence_states_at_300_K_per_cm3": 5.2e+19, "valence_top_at": "Γ", "distance_to_the_next_valence_band_eV": 0.43}, "ground_state": {"method": "r²SCAN", "program": "dft", "energy_above_hull_meV_per_atom": 0, "magnetic_order": "none"}, "notes_on_the_results": {"notes": ["The gap of these bands, 0.41 eV, is well under HSE06's with spin–orbit coupling, 1.76, but HSE06 can overstate the gaps of such compounds, so either may be the nearer.", "The remaining notes are on the crystal's structure and ground state.", "In r²SCAN, a gap as narrow as this crystal's is often half the real one, or less."]}, "run_times": {"this_property": ["r²SCAN single point with band energies, 6 runs (24 atoms, 175 k-points): from 5 s (bands at 36 k-points) to 11 s (bands at 320 k-points) on 16 vCPUs, summing to 47 s.", "r²SCAN single point with band energies (24 atoms, 175 k-points, bands at 2 k-points): 12 s on 4 vCPUs (Intel Xeon).", "BoltzTraP2, band interpolation and Boltzmann transport (24 atoms, 9 bands, 699 irreducible k-points): 24 s on 4 vCPUs (AMD EPYC).", "Together these used 15 vCPU-minutes."]}}